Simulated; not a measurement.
{"formula": "Ra2PBr", "space_group": "R-3m", "property": "effective masses", "method": {"name": "r²SCAN+rVV10 without spin–orbit coupling or phonons, as the bare bands' conductivity masses, averaged over each edge's carriers at 300 K", "program": "The DFT code and BoltzTraP2 26.3.1"}, "notes": ["A carrier's mass is the harmonic mean over directions.", "The distance to the next band is the least at one k-point, among the states within 0.1 eV of the edge.", "Spin–orbit coupling on its heavy atoms can change the masses markedly.", "Coordinates of k are in the reciprocal axes of the conventional cell.", "The remaining notes are on the crystal's structure and ground state.", "Nearly all the compounds of Ra from which the hull is built are copies of like elements' compounds, so a missing competing phase is likelier than usual.", "The gap in r²SCAN+rVV10 is typically 20 to 30% too narrow, by our tests.", "With spin–orbit coupling a gap in r²SCAN+rVV10 is usually too narrow, so it needn't be nearer the real one than the gap without."], "caution": "Some of these results are doubtful; see the notes after them.", "values": {"electron_mass_mₑ": 0.48, "electron_masses_by_direction_mₑ": {"in the ab plane": 0.49, "along c": 0.48}, "electron_density_of_states_mass_mₑ": 1.1, "effective_density_of_conduction_states_at_300_K_per_cm3": 3.1e+19, "conduction_bottom_at": "zone-boundary point k = (0, 0.5, 1)", "distance_to_the_next_conduction_band_eV": 1.94, "hole_mass_mₑ": 6.6, "hole_masses_by_direction_mₑ": {"in the ab plane": 5.1, "along c": 16}, "hole_density_of_states_mass_mₑ": 14, "effective_density_of_valence_states_at_300_K_per_cm3": 1.3e+21, "valence_top_at": "zone-boundary point k = (0, 0.5, 1)", "distance_to_the_next_valence_band_eV": 0.0}, "structure": {"cell": {"a": 4.816, "c": 24.081}, "sites": [["Ra", "6c", 0, 0, 0.2615], ["P", "3a", 0, 0, 0], ["Br", "3b", 0, 0, 0.5]], "relaxed_in": "r²SCAN+rVV10", "starting_structure": "a guess, made by putting other elements into another crystal's structure, with its cell estimated from like compounds, by learned potentials and a fit to DFT's volumes"}, "ground_state": {"method": "r²SCAN+rVV10", "program": "dft", "energy_above_hull_meV_per_atom": 0, "magnetic_order": "none"}, "notes_on_the_results": {"on_the_method": {"known_error": "We have no test on bands as narrow as its holes', whose masses depend strongly on the functional, and whose real carriers often hop as small polarons, while in our tests the electrons' masses of 12 semiconductors were 8% off HSE06's."}}, "run_times": {"this_property": ["r²SCAN+rVV10 single point with band energies, 2 runs (4 atoms, 64 k-points): 11 s (bands at 48 k-points) and 12 s (bands at 64 k-points) on 4 vCPUs (Intel Xeon).", "r²SCAN+rVV10 single point with band energies, 4 runs (4 atoms, 64 k-points): from 8 s (bands at 264 k-points) to 14 s (bands at 320 k-points) on 16 vCPUs (Intel Xeon), summing to 44 s.", "BoltzTraP2, band interpolation and Boltzmann transport (4 atoms, 4 bands, 603 irreducible k-points): 22 s on 4 vCPUs (Intel Xeon).", "Together these used 15 vCPU-minutes."]}}